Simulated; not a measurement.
{"film": "amorphous In–Zn oxide (In:Zn = 1:1)", "defect": "one Cl in place of an O", "series": "Cl atoms in place of O in amorphous In–Zn oxide (In:Zn = 1:1), from site to site", "method": "Plane-wave PAW DFT in our DFT code, at the one k-point (¼, ¼, ¼) and at the film's own fixed lattice. r²SCAN found the structures, with the middle of a smooth cutoff at 330 eV in the searches and then at 540 eV. HSE06, DD-PBE0 and HISS are single points at those structures, at 510 eV. DD-PBE0 has 1/ε∞ = 0.248 of exact exchange, by the film's calculated ε∞, and HISS is a double range-separated hybrid. An even number of electrons was relaxed without spin, and then tested for a lower magnetic state in r²SCAN, but not in the hybrids. \"HSE06, relaxed\" is no single point, but has each structure converged again in HSE06. At each charge DFT relaxed starting structures about the site. Where a first round of those gave a form of the wanted sort, with an even number of electrons, a learned potential proposed more. The lowest form of that sort was taken, which needn't be the lowest in the cell. Where hops were searched, it then settled, step by step, into any lower minimum that it reaches with its charge kept, either over less than 0.2 eV or, if that minimum is no hop away, by a way no higher than its lowest hop. The film wasn't annealed about it. At +1 it's the ion Cl⁻ at the chosen O's site, or within 2.5 Å of it. At −1, r²SCAN searched for a form that traps two further electrons on metals, of which one lies within 4.2 Å of that site or of the ion. Where there is none, or the level (+1/−1) lies over the conduction edge, it's a shallow donor as far as this search shows, and any such trap is at most metastable. Its starts had the ion at or beside its site, so that form and level are for an ion that has had no time to diffuse away. Parting into a neutral vacancy and a distant ion is often lower, and is estimated apart, where both were calculated. That adds the vacancy's formation energy to that of the added ion that is its cell's lowest in r²SCAN, with no interaction or barrier. Charge 0 wasn't searched, since all three traps of one electron that we tested gave it to the band in a larger cell. A hop moves the defect by over 1.5 Å, or changes which anions are bonded to each other. It keeps its charge all the way, and in r²SCAN has a barrier back of at least 0.15 eV. Ways on which the charge leaves for a band weren't aimed at, and don't count. A move of under 2.5 Å counts only if the ion both loses a metal and gains one. Changing places with an O was hardly searched. A hop may only cross the void that it's in, and leaving that can take several times as much, so the lowest doesn't show how mobile it is. Its hops were aimed at places between the film's atoms. Most leave its own site vacant, though an O may move in. Those by way of a second vacancy, which may be far lower, weren't searched. A hop's barrier is r²SCAN's highest saddle over the start, with no zero-point energy or correction for images. Where it has several, those within 0.1 eV of that one were tested too, and some lower ones, as where its prefactor is large. Its rate adds the waiting time over any of them that lengthens the wait by a quarter or more in some method. An untested one may still be the slowest. A rate is along that one way, and counts no time in any minimum but the start. A hop's end may fall further. A single hop may be undone, so these aren't the activation energies of diffusion. Climbing-image nudged elastic bands (NEBs) ran towards the likeliest neighbouring minima. A saddle was sought at each hump, and any that converged was relaxed down both sides, until saddles, or NEBs with no hump, joined the two ends, or a few rounds had run. The lowest hops found are given, with each sort of end in turn. Rates are from harmonic transition-state theory with quantum modes and no thermal expansion, times Skodje and Truhlar's tunnelling factor for a parabolic barrier. A prefactor is one saddle's rate divided by exp(−barrier/kT), so it includes the zero-point energy, which the barrier leaves out. Every method's rate has r²SCAN's prefactor, in which any other mode within 15 cm⁻¹ of zero counts as 15. The modes are the whole cell's, at the lower cutoff. Structures and charges are r²SCAN's. A way that was still unjoined after a few rounds of NEBs was dropped, unless those put it under every joined hop, in which case more were run. In, Ga and Zn count as bonded to O, F or N within 2.65, 2.35 and 2.5 Å, and to Cl within 0.35 more. Two anions are bonded within 2.1 Å, or 2.3 with Cl. A metal's count of O leaves out an added O₂. Its bond to O is broken or made if it passes that length by 0.15 Å on both sides.", "film's_making": "The film is modelled by 7 cubic, periodic and stoichiometric cells of 162 atoms, with no surface and no hydrogen of their own. A learned potential cooled each from a melt, at 10 K/ps from 1,900 to 700 K, at no pressure. 5 more of this film's cells were dropped for beginning to crystallise. r²SCAN relaxed the cells to zero pressure, though a cube keeps a shear stress of about 1 GPa, and aged them: it put a vacancy (neutral, and +2) or a proton at each O, or a hydride beside each metal atom, relaxed, undid that and relaxed again, and kept any form that was over 0.04 eV lower with no O–O or metal–metal bond. A wider search can still find lower ones. A sputtered or ALD film isn't made so, and its structure may differ.", "known_errors": "At 14 sites of seven such defects in two compositions, r²SCAN's search was repeated with about twice the starts and paths. Two, of F and Cl in an O's place, found lower starts and hadn't ended. Of the others' 14 lowest barriers, eight stayed within 0.05 eV, and six fell, by 3 to 23%, so a lower hop is often missed. Converged again in cells four times as large, in r²SCAN at the lower cutoff, 13 barriers moved by 0.06 eV (root mean square; 4% of their mean), and one of them by about 20%. Another, which moves 26 atoms, didn't converge there. At the same structures, 94 r²SCAN barriers, none of them O₂'s, differed in VASP by 0.05 eV (root mean square; 4% of their mean), and the oxide ion's by 9%. Against the RPA at the same structures, 131 barriers of F, Cl, N₂ and the oxide ion differed by 8% in r²SCAN, 4% in HSE06, 5% in DD-PBE0 and 14% in HISS (root mean squares, over their mean of 1.3 eV). These defects' prefactors weren't tested, and nor was the harmonic approximation.", "lab_check": "We know of no measured barrier or rate that is surely this defect's, so these values are unchecked.", "cell": {"atoms": "In36 Zn36 O90", "side_Å": 12.82, "film's_density_g/cm³": 6.32}, "site": "cell 1, site 97 (In2Zn), an O that was chosen at random, apart from its cell's others", "charges": [{"charge": "+1", "start": {"it_is": "a chloride ion", "its_anions": [{"atom": "Cl", "its_metals_(and_how_many_O_each_has)": "Zn at 2.33 Å (4 O), In at 2.50 Å (5 O), In at 2.58 Å (5 O)", "Bader_charge_e": -0.65}]}, "search": "18 relaxations at neighbouring places, 10 NEBs and 4 saddles, some of which may be the same", "hops": [{"hop": "Cl moves to another place", "its_move_Å": 2.49, "its_metals": {"kept": "In", "lost": "InZn", "gained": "In2Zn"}, "from_its_site_at_the_start_and_the_end_Å": [0.8, 3.3], "an_O_ends_within_1_Å_of_where_it_was": false, "saddles_on_the_way": 1, "film's_change": {"furthest_move": "O by 2.85 Å", "move_over_0.5_Å": "5 O, 1 Cl and 1 In", "bonds_broken": "4 In–O and 3 Zn–O", "bonds_made": "4 In–O and 3 Zn–O"}, "saddle": {"its_unstable_mode_moves_most": "O", "its_anions": [{"atom": "Cl", "its_metals_(and_how_many_O_each_has)": "In at 2.49 Å (4 O), Zn at 2.51 Å (4 O), Zn at 2.64 Å (4 O), In at 2.66 Å (5 O)", "Bader_charge_e": -0.65}], "moving_O's_metals": "In at 2.05 Å (6 O), In at 2.10 Å (4 O), Zn at 2.15 Å (4 O), Zn at 2.38 Å (5 O)", "atoms_within_3.5_Å_of_the_moving_O_xyz": "O 0.00 0.00 0.00; In -1.50 0.56 -1.28; In 1.41 -1.34 0.80; Zn -0.07 1.91 0.98; Zn -1.55 -0.45 1.75; O -1.99 1.48 0.78; O 0.27 -1.30 2.49; Cl 2.06 0.85 1.78; O -0.45 2.31 -2.02; O 1.79 -2.50 -0.87; O -0.54 -0.08 -3.18; In 1.25 1.32 -2.83; O -3.06 -0.89 -1.35", "imaginary_wavenumber_cm⁻¹": 138}, "end": {"it_is": "a chloride ion", "its_anions": [{"atom": "Cl", "its_metals_(and_how_many_O_each_has)": "Zn at 2.65 Å (4 O), In at 2.69 Å (5 O), In at 2.76 Å (5 O), In at 2.91 Å (4 O)", "Bader_charge_e": -0.68}]}, "end_over_the_start_eV": {"r²SCAN": -0.33, "HSE06": -0.22, "DD-PBE0": -0.23, "HISS": -0.13, "HSE06, relaxed": -0.22}, "barrier_eV": {"r²SCAN": 1.48, "HSE06": 1.51, "DD-PBE0": 1.51, "HISS": 1.61, "HSE06, relaxed": 1.51}, "barrier's_range_across_methods": {"eV": 0.13, "percent_of_their_mean": 9}, "zero-point_change_eV": -0.03, "rates": {"100 °C": {"prefactor_THz": 120.0, "log10_of_the_rate_per_second": {"r²SCAN": -5.9, "HSE06": -6.3, "DD-PBE0": -6.4, "HISS": -7.7, "HSE06, relaxed": -6.3}, "range_in_decades": 1.8}, "250 °C": {"prefactor_THz": 120.0, "log10_of_the_rate_per_second": {"r²SCAN": -0.2, "HSE06": -0.5, "DD-PBE0": -0.5, "HISS": -1.5, "HSE06, relaxed": -0.5}, "range_in_decades": 1.3}, "400 °C": {"prefactor_THz": 120.0, "log10_of_the_rate_per_second": {"r²SCAN": 3.0, "HSE06": 2.8, "DD-PBE0": 2.7, "HISS": 2.0, "HSE06, relaxed": 2.8}, "range_in_decades": 1.0}}}], "notes": ["r²SCAN's search also met a minimum 0.33 eV under the start, with the defect 2.5 Å away and 7 of the atoms moved by over 0.5 Å."]}], "note_on_the_runs": "A run of rough relaxations has up to four, with the time of all and the steps of the longest.", "run_times": ["rough r²SCAN relaxations of a search, in our DFT code, 5 runs (162 atoms): 418 to 1,546 s each on 4 vCPUs (AMD EPYC, Intel Xeon).", "rough r²SCAN bands, with their saddles and descents, in our DFT code, 10 runs (162 atoms): 271 to 2,172 s each on 4 vCPUs (AMD EPYC, Intel Xeon).", "r²SCAN saddle search and single point, in our DFT code (162 atoms): 197 s on 8 vCPUs (AMD EPYC).", "single points in HSE06, DD-PBE0, HISS, with the search for lower states, in our DFT code, 2 runs (162 atoms): 686 to 1,373 s each on 16 vCPUs (AMD EPYC, Intel Xeon).", "HSE06 saddle search and single point, in our DFT code (162 atoms): 1,544 s on 16 vCPUs (Intel Xeon).", "r²SCAN relaxation and single point, in our DFT code (162 atoms): 211 s on 8 vCPUs (AMD EPYC).", "HSE06 relaxation and single point, in our DFT code (162 atoms): 454 s on 16 vCPUs (AMD EPYC).", "the whole cell's rough r²SCAN force constants, by finite differences, in our DFT code, 2 runs (162 atoms): 180 to 203 s each on one H100."]}